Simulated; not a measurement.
{"material": "P4/nmm WO₃(001) on Pna2₁ MgGeN₂(010)", "family": "junctions of semiconductors and insulators", "design": {"substrate": "MgGeN2", "film": "WO3", "fit": 1}, "method": "One abrupt interface between two stoichiometric slabs in vacuum, at 0 K, with the film strained to the substrate. Indices are on the axes of each space group's standard setting. Each crystal was relaxed beforehand in r²SCAN+rVV10 in VASP. The learned potential PET-MAD ranked its faces and endings, and with D3 chose the arrangement, and but for magnetic metals and some other magnets set the film's thinning and inner displacements and each slab's far face, which DFT holds as they are. r²SCAN+rVV10 in our DFT code (PAW, 480 eV, dipole correction) relaxed up to 6 Å on each side of the interface, and the same atoms of each slab alone, for up to three pairs of endings. The values are those of the pair with the highest work of separation less the cost of its two cuts, which is the potential's less what the bare slabs gain in DFT. Band edges are those of the unstrained bulk crystals in HSE06, plus any spin–orbit shift from r²SCAN in VASP, lined up by the atoms' potentials in each slab's middle, and followed to the interface along any field there.", "check_against_measurements": {"summary": "The valence offsets were compared with published measurements on 103 pairs, whatever face was measured, and the conduction offsets on 40, many of them derived from measured gaps. They were 0.91 and 0.93 eV off (root mean square). Half of the valence offsets were within 0.38 eV, but 19 missed by over 1 eV, and the worst by 3.9 eV. Sorted afterwards, those with a face that is said to be made neutral by a partly filled plane, or with a warning of a field, did no better than predicting no change, and those with a gap of over 6 eV were about 1.2 eV off. The work and the dipole are unchecked. About a fifth of the library was added after this comparison: most of its magnets, ordered alloys and semimetals, every crystal of over 24 atoms, and those with Pr, Nd or a noble gas.", "properties": {"valence offset": {"bar": "missed, with a mean error in a change of 0.92 eV, against a bar of 0.35 and 1.76 for predicting no change", "least_change_taken_as_resolved": "0.95 eV"}, "conduction offset": {"bar": "missed, with a mean error in a change of 0.70 eV, against a bar of 0.35 and 1.42 for predicting no change", "least_change_taken_as_resolved": "0.95 eV"}}}, "warnings": ["Nothing tests how far the two crystals would react in time, or whether this interface could be grown. Other faces, endings or oxygen contents can give very different values."], "caution": "Some of these results are doubtful; see the notes after them.", "substrate": {"formula": "MgGeN2", "space_group": "Pna2_1", "lattice_lengths_A": [5.491, 6.593, 5.162], "face": "(010)", "cells_in_the_ending": 1, "outer_planes_before_relaxing": "MgGeN₂, MgGeN₂ at 1.8 Å", "on_the_relaxed_bare_face": "each element's outermost atom lies at a depth of 0.0 Å for N, 0.2 Å for Mg and 0.4 Å for Ge", "hse06_gap_eV": 4.17, "r2scan_rvv10_gap_without_spin_orbit_coupling_eV": 3.33, "spin_orbit_coupling_included": true, "bare_ionisation_energy_eV": 6.53, "bare_electron_affinity_eV": 2.37}, "film": {"formula": "WO3", "space_group": "P4/nmm", "lattice_lengths_A": [5.302, 5.302, 3.92], "face": "(001)", "cells_in_the_ending": 1, "outer_planes_before_relaxing": "O, WO₄ at 2.0 Å, W at 2.3 Å (the cut goes through a plane of O₂, and leaves it partly filled, with O)", "on_the_relaxed_bare_face": "each element's outermost atom lies at a depth of 0.0 Å for O and 1.7 Å for W", "note": "The lattice lengths are the unstrained crystal's, and the bare levels the strained film's.", "hse06_gap_eV": 1.66, "r2scan_rvv10_gap_without_spin_orbit_coupling_eV": 0.94, "spin_orbit_coupling_included": true, "bare_ionisation_energy_eV": 8.56, "bare_electron_affinity_eV": 6.89}, "fit": "1 cell of WO₃(001) on 1 of MgGeN₂(010), with [010] along [001], in 28.3 Å² and 96 atoms; the film is strained by +3.5% and −2.6% in the plane and +0.1% along its normal", "values": {"valence_offset_eV": -1.57, "conduction_offset_eV": -4.07, "work_of_separation_J_per_m2": 1.04, "shortest_distance_across_A": 2.03, "interface_dipole_eV": 0.46, "alignment": "staggered (type II), with the lower conduction edge in WO₃ and the higher valence edge in MgGeN₂"}, "standard_errors": {"valence_offset_eV": 0.2, "conduction_offset_eV": 0.2, "interface_dipole_eV": 0.2}, "definitions": {"valence_offset_eV": "The film's valence edge less the substrate's.", "conduction_offset_eV": "The film's conduction edge less the substrate's.", "work_of_separation_J_per_m2": "The energy to part the interface into two relaxed slabs, with the film still strained.", "shortest_distance_across_A": "The shortest distance between an atom of the substrate and one of the film.", "interface_dipole_eV": "How far joining raises the film's levels against the substrate's, from where a common vacuum level puts them.", "standard_errors": "Rough allowances for tied endings, a field in a slab, charge in r²SCAN's bands or a semimetal's gap on the k-mesh. They aren't statistical, and leave out the method's own error."}, "search": ["the learned potential PET-MAD, with D3's dispersion, relaxed 64 placings of 2 pairs of endings, and has a work of separation of 0.88 J/m² for this one", "MgGeN₂ ends, before relaxing and in one cell of its face, in MgGeN₂, MgGeN₂ at 1.8 Å", "WO₃ ends, before relaxing and in one cell of its face, in O, WO₄ at 2.0 Å, W at 2.3 Å (the cut goes through a plane of O₂, and leaves it partly filled, with O)"], "other_endings": ["in the same DFT with MgGeN₂ ending in another arrangement of the same planes, which ranks 0.12 J/m² behind: valence offset −1.52 eV, conduction offset −4.02 eV, dipole +0.54 eV and work of separation 1.02 J/m², with a bare ionisation energy of 6.50 eV for MgGeN₂ and O–Ge nearest across (its joined cell's furthest atom, of O, moved 0.91 Å; less sure, for a field in a slab and charge in r²SCAN's own bands)"], "bonding": "shortest distance across 2.03 Å (O–Mg, the film's atom first); contacts within 1.17 times their covalent radii and 0.7 Å of both atoms' shortest: O–Mg 7.1 per nm² at 2.03–2.19 Å, W–N 3.5 per nm² at 2.13 Å", "structure": {"cell_A": [[5.162, 0.0, 0.0], [0.0, 5.491, 0.0], [0.0, 0.0, 57.6]], "symbols": "N Ge Mg N N Mg Ge N N Ge Mg N N Mg Ge N N Ge Mg N N Mg Ge N N Ge Mg N N Mg Ge N N Ge Mg N N Mg Ge N N Ge Mg N N Mg Ge N O W O O O O W O O W O O O O W O O W O O O O W O O W O O O O W O O W O O O O W O O W O O O O W O", "substrate_atoms": 48, "positions_from_the_learned_potential_A": [[3.08, 2.25, 6.86], [2.46, 0.68, 7.3], [5.08, 2.25, 7.02], [0.71, 0.36, 7.14], [3.29, 5.14, 8.54], [2.57, 3.25, 8.59], [5.14, 5.09, 8.65], [0.48, 3.3, 8.76], [0.49, 0.56, 10.18], [5.11, 2.35, 10.29], [2.59, 0.47, 10.35], [3.26, 2.43, 10.41], [0.68, 3.08, 11.82], [5.16, 5.02, 11.93], [2.54, 3.15, 11.95], [3.07, 4.94, 12.06], [3.07, 2.2, 13.47], [2.54, 0.4, 13.58], [5.16, 2.28, 13.6], [0.68, 0.33, 13.71], [3.26, 5.16, 15.12], [2.58, 3.21, 15.23], [5.12, 5.09, 15.24], [0.49, 3.3, 15.36], [0.49, 0.55, 16.77], [5.12, 2.34, 16.88], [2.58, 0.47, 16.9], [3.26, 2.42, 17.0], [0.68, 3.08, 18.42], [5.16, 5.02, 18.52], [2.54, 3.15, 18.54], [3.07, 4.94, 18.66], [3.07, 2.2, 20.06], [2.54, 0.4, 20.18], [5.16, 2.28, 20.19], [0.69, 0.33, 20.29], [3.27, 5.17, 21.7], [2.59, 3.22, 21.79], [5.12, 5.1, 21.85], [0.48, 3.31, 21.93], [0.49, 0.57, 23.35], [5.14, 2.35, 23.48], [2.58, 0.49, 23.54], [3.29, 2.38, 23.56], [0.71, 3.15, 24.95], [5.13, 5.07, 25.2], [2.46, 3.43, 24.8], [3.12, 4.97, 25.23], [3.2, 3.46, 50.74], [3.22, 3.41, 49.05], [4.52, 2.06, 48.81], [4.52, 4.87, 48.78], [1.92, 4.9, 48.77], [1.88, 2.09, 48.79], [0.64, 0.68, 48.38], [3.22, 3.45, 46.7], [0.62, 0.71, 46.66], [3.25, 3.39, 44.95], [4.47, 2.05, 44.7], [4.52, 4.81, 44.67], [1.97, 4.86, 44.66], [1.87, 2.13, 44.68], [0.67, 0.64, 44.42], [3.23, 3.45, 42.78], [0.66, 0.68, 42.67], [3.25, 3.39, 41.02], [4.47, 2.05, 40.78], [4.52, 4.81, 40.75], [1.97, 4.86, 40.74], [1.87, 2.13, 40.76], [0.67, 0.64, 40.5], [3.23, 3.45, 38.86], [0.66, 0.68, 38.75], [3.25, 3.39, 37.1], [4.47, 2.05, 36.86], [4.52, 4.81, 36.83], [1.97, 4.86, 36.82], [1.87, 2.13, 36.84], [0.67, 0.64, 36.58], [3.23, 3.45, 34.93], [0.66, 0.68, 34.83], [3.25, 3.39, 33.18], [4.47, 2.05, 32.93], [4.52, 4.81, 32.9], [1.97, 4.86, 32.9], [1.87, 2.13, 32.91], [0.68, 0.64, 32.62], [3.17, 3.41, 30.93], [0.66, 0.72, 30.87], [3.25, 3.47, 29.22], [4.47, 2.08, 28.82], [4.49, 4.77, 28.88], [1.93, 4.8, 28.82], [1.93, 2.11, 28.69], [0.68, 0.74, 28.57], [0.54, 0.59, 26.85]], "relaxed_positions_A": [[3.08, 2.25, 6.86], [2.46, 0.68, 7.3], [5.08, 2.25, 7.02], [0.71, 0.36, 7.14], [3.29, 5.14, 8.54], [2.57, 3.25, 8.59], [5.14, 5.09, 8.65], [0.48, 3.3, 8.76], [0.49, 0.56, 10.18], [5.11, 2.35, 10.29], [2.59, 0.47, 10.35], [3.26, 2.43, 10.41], [0.68, 3.08, 11.82], [5.16, 5.02, 11.93], [2.54, 3.15, 11.95], [3.07, 4.94, 12.06], [3.07, 2.2, 13.47], [2.54, 0.4, 13.58], [5.16, 2.28, 13.6], [0.68, 0.33, 13.71], [3.26, 5.16, 15.12], [2.58, 3.21, 15.23], [5.12, 5.09, 15.24], [0.49, 3.3, 15.36], [0.49, 0.55, 16.77], [5.12, 2.34, 16.88], [2.58, 0.47, 16.9], [3.26, 2.42, 17.0], [0.68, 3.08, 18.42], [5.16, 5.02, 18.52], [2.54, 3.15, 18.54], [3.07, 4.94, 18.66], [3.07, 2.2, 20.06], [2.54, 0.4, 20.18], [5.16, 2.28, 20.19], [0.69, 0.34, 20.31], [3.27, 5.19, 21.75], [2.58, 3.23, 21.78], [5.15, 5.11, 21.86], [0.48, 3.32, 21.87], [0.52, 0.59, 23.4], [5.19, 2.39, 23.42], [2.61, 0.47, 23.59], [3.33, 2.4, 23.55], [0.82, 3.45, 24.66], [5.21, 5.21, 25.39], [2.54, 3.31, 24.88], [3.18, 4.77, 25.69], [2.73, 4.35, 49.23], [2.75, 4.3, 47.54], [4.05, 2.94, 47.3], [4.05, 5.75, 47.27], [1.45, 5.78, 47.26], [1.41, 2.97, 47.28], [0.17, 1.56, 46.87], [2.75, 4.33, 45.19], [0.15, 1.59, 45.15], [2.78, 4.27, 43.44], [4.0, 2.93, 43.19], [4.04, 5.69, 43.16], [1.49, 5.75, 43.15], [1.4, 3.01, 43.17], [0.2, 1.52, 42.91], [2.76, 4.33, 41.27], [0.18, 1.56, 41.16], [2.78, 4.27, 39.52], [4.0, 2.93, 39.27], [4.04, 5.69, 39.24], [1.49, 5.75, 39.23], [1.4, 3.01, 39.25], [0.2, 1.52, 38.99], [2.76, 4.33, 37.35], [0.18, 1.56, 37.24], [2.78, 4.27, 35.59], [4.0, 2.93, 35.35], [4.04, 5.69, 35.32], [1.49, 5.75, 35.31], [1.4, 3.01, 35.33], [0.2, 1.52, 35.07], [2.76, 4.33, 33.42], [0.18, 1.56, 33.32], [2.78, 4.27, 31.67], [4.0, 2.93, 31.42], [4.04, 5.69, 31.39], [1.49, 5.75, 31.39], [1.4, 3.01, 31.4], [0.22, 1.52, 31.22], [2.49, 4.37, 29.5], [0.31, 1.6, 29.45], [2.64, 4.81, 27.75], [4.24, 3.49, 27.82], [3.58, 6.27, 28.0], [1.01, 5.58, 27.33], [1.65, 2.88, 27.32], [0.07, 2.04, 27.53], [-0.45, 1.62, 25.9]], "largest_force_eV_per_A": 0.074}, "notes_on_the_results": {"warnings": ["The slab of WO₃ carries a field, by which its levels are put 0.22 eV lower at the interface than in its middle. The values are less sure for that.", "WO₃'s bare levels, and so the dipole, are those of its partly filled plane, and may be far from a real surface's. So may the line-up, where the crystals hardly bond.", "In r²SCAN's narrower gaps the two crystals' bands overlap, so charge that passes between them may make the offsets too small."]}, "run_times": ["structure search with the learned potential PET-MAD and D3 (96 atoms): 456 s on 16 vCPUs (Intel Xeon).", "r²SCAN+rVV10 potentials and edges of a bulk crystal in our DFT code, 2 runs (8 to 16 atoms): 8 to 9 s each on 16 vCPUs (AMD EPYC, Intel Xeon).", "HSE06 band edges of a bulk crystal in our DFT code, 2 runs (8 to 16 atoms): 5 to 14 s each on 16 vCPUs (AMD EPYC).", "r²SCAN+rVV10 relaxation of a slab in our DFT code, 7 runs (48 to 96 atoms): 34 to 2,187 s each on 16 vCPUs (AMD EPYC, Intel Xeon).", "r²SCAN+rVV10 single point of a slab in our DFT code, 5 runs (48 to 96 atoms): 13 to 105 s each on 16 vCPUs (AMD EPYC, Intel Xeon)."]}